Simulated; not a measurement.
{"title": "Ar dissolved in Ta₂N, between its sites and at its vacancies", "series": ["Ar in conducting nitrides, at vacancies", "Ar in conducting nitrides, between the sites", "Light impurities in Ta₂N, at N vacancies", "Light impurities in Ta₂N, at Ta vacancies", "Light impurities in Ta₂N, between the sites"], "method": "Plane-wave PAW DFT in VASP 6.6.1, in a neutral periodic cell of the ideal crystal, of fixed size, with no spin–orbit coupling. The supercells have no spin, though PBEsol tested the guest's main structures for a moment. The learned potentials PET-OMat-S 1.0 and PET-MAD-S 1.6 proposed structures and shaped the optimiser's steps, and give none of the values. r²SCAN relaxed them with quicker settings: a coarse 2×2×2 k-mesh, a smearing of 0.2 eV, a cutoff of 400 eV, and softer PAW datasets, some with fewer semicore shells. Those also gave the guest's force constants, by central differences with the host held still. Its final energies are single points at 500 eV, with the recommended or harder datasets, on a 5×5×5 mesh in the coarse mesh's density (Harris's energy), extrapolated from a smearing of 0.1 eV to none. For those each structure was given any symmetry that it had within 0.1 Å, and stretched to those datasets' lattice, which was relaxed at 800 eV. r²SCAN+rVV10, PBEsol and RPBE gave single points at those structures on the coarse mesh, stretched to each one's own lattice (for r²SCAN+rVV10 only to first order, by the pressure), and take r²SCAN's correction for the mesh and its force constants. Each relaxed its own gases and elements.", "search": "Each potential relaxed the guest from starts all over the crystal and within 2.8 Å of each vacancy, and shook the lowest forms. Forms with a neighbour of another element in the vacancy, and the guest at that neighbour's site, were also sought. r²SCAN screened the unlike low ones by single points, and relaxed the likeliest. A lower form can be missed, and the guest meets no other defect or guest. Twenty random cases were searched again, harder and from another seed but with the same potentials. They gave no lower interstitial, and one trap that was 0.04 eV lower. ", "definitions": "A solution energy is that of putting one guest atom in the crystal, in the lowest form found, and is positive where that costs energy. It's static unless it has the zero-point energies, of the guest and the gas alone. At a vacancy the guest may take the empty site or lie beside it, and the removed atom joins its own pure element (N₂ gas; body-centred cubic Ta), so those energies are lower in a crystal that is poor in that element, and the sites are not for one equilibrium. A binding energy is that gained when an interstitial guest meets a vacancy that is already there. A solubility is the guests per host atom in equilibrium with 1 bar of each named gas, for an ideal gas and guests that don't meet. Above about −2 it only says how far the guest's activity must fall for the solution to be dilute, and any compound that the guest forms with the host would cap it. Values at a temperature count the guest's own harmonic vibrations and its equivalent places, but not the host's vibrations, expansion, melting or changes of phase, which can be worth a decade or two. A relaxation volume is the defect's swelling of the crystal at a fixed shape: the rise in the cell's pressure times its volume, over the bulk modulus for an even scaling of the perfect crystal. A free crystal's can differ much where the crystal is anisotropic or its atoms shift under pressure, and a small one even in sign. The strain energy is roughly what the even swelling would release, and hasn't been taken off.", "known_errors": "We found no sound measurement for this sort of guest and host, so these values are unchecked. In tests, a still finer mesh moved solution and binding energies by up to 0.07 eV (6%) in eight cases, harder datasets at 600 eV by up to 0.04 eV (1%) in six, and a self-consistent density moved five solution energies by up to 0.03 eV (1%). Seventeen metals' vacancies were within 3% of a second program's. The fine mesh's own correction can be 0.6 eV (20 to 60%), so the other methods, which borrow it, aren't wholly independent. The cell's size wasn't tested. Relaxation volumes come from the coarse mesh, and were up to 12% off for five interstitials, and probably about 20% for copper's vacancy, though one doubtful test gave 50%.", "doubts": ["Some of these results are doubtful; see the notes after them."], "host": {"name": "Ta₂N", "structure": "ε-Fe₂N type, a hexagonal metal with half its octahedral holes filled", "space_group": "P-31m (162)", "r²SCAN lattice constants, Å": [5.297, 5.297, 4.936], "r²SCAN bulk modulus, under a uniform stretch with no relaxation, GPa": 302, "supercell": "108 sites, about 12 Å or more from their images", "formation energy, eV per atom": {"r²SCAN": -1.01, "r²SCAN+rVV10": -1.06, "PBEsol": -1.05, "RPBE": -0.78}, "r²SCAN mean Bader charges, e": {"Ta": 0.9, "N": -1.81}}, "forms": {"as an interstitial": {"solution energy, eV": {"from Ar gas": {"static": {"r²SCAN": 11.81, "r²SCAN+rVV10": 11.65, "PBEsol": 11.54, "RPBE": 12.1}, "with zero-point energies": {"r²SCAN": 11.86, "r²SCAN+rVV10": 11.7, "PBEsol": 11.59, "RPBE": 12.15}}}, "agreement": "r²SCAN, r²SCAN+rVV10, PBEsol and RPBE put the static solution energy from Ar gas from 11.54 to 12.10 eV, a spread of 5% of r²SCAN's value.", "log₁₀ of the solubility in this form": {"under Ar": {"100 °C": {"r²SCAN": -167.1, "r²SCAN+rVV10": -164.9, "PBEsol": -163.4, "RPBE": -171.0}, "400 °C": {"r²SCAN": -95.8, "r²SCAN+rVV10": -94.6, "PBEsol": -93.7, "RPBE": -98.0}, "800 °C": {"r²SCAN": -62.7, "r²SCAN+rVV10": -61.9, "PBEsol": -61.4, "RPBE": -64.1}}}, "r²SCAN's lowest form": {"form": "The guest lies 1.5 Å from the nearest site, which is one of Ta. Sites with no atom of their own within 0.7 Å: Ta (1.5 Å from the guest), Ta (1.5 Å from the guest). An atom of Ta (2.3 Å from the guest) lies off the sites, or shares one. An atom of Ta (2.3 Å from the guest) lies off the sites, or shares one.", "guest's nearest atoms' distances, Å": {"Ta": [2.26, 2.26, 2.75, 2.75, 2.75, 2.75], "N": [2.72, 2.72, 2.85, 2.85, 2.85, 2.85]}, "guest's Bader charge, e": -0.34, "guest's Bader volume, Å³": 13.3, "quanta of the guest's vibrations, meV": [15, 19, 61], "relaxation volume, Å³": 17.6, "strain energy of the fixed cell, eV": 0.2, "atoms around the guest (x y z from it, Å)": "Ta 0.75 -1.30 1.69; Ta -0.75 1.30 -1.69; N 1.36 -2.36 -0.07; N -1.36 2.36 0.07; Ta 0.43 2.41 1.24; Ta 2.30 -0.83 -1.24; Ta -2.30 0.83 1.24; Ta -0.43 -2.41 -1.24; N -1.31 -0.72 -2.43; N 1.31 0.72 2.43; N -1.28 -0.78 2.43; N 1.28 0.78 -2.43; Ta -3.08 -0.77 -1.25; Ta 3.08 0.77 1.25; Ta 2.21 2.28 -1.25; Ta -2.21 -2.28 1.25"}, "other low forms": [{"static energy over that form, eV": {"r²SCAN": 0.21, "r²SCAN+rVV10": 0.2, "PBEsol": 0.25, "RPBE": 0.22}, "in r²SCAN": {"form": "The guest lies 2.16 Å from the nearest site, which is one of Ta.", "guest's nearest atoms' distances, Å": {"Ta": [2.53, 2.53, 2.53, 2.53, 2.53, 2.53], "N": [2.59, 2.59, 2.98, 2.98, 2.98, 2.98, 2.98, 2.98]}, "guest's Bader charge, e": -0.32, "guest's Bader volume, Å³": 13.1, "quanta of the guest's vibrations, meV": [29, 29, 43], "relaxation volume, Å³": 15.7, "strain energy of the fixed cell, eV": 0.16, "atoms around the guest (x y z from it, Å)": "Ta 1.01 -1.75 1.53; Ta 1.01 1.75 1.53; Ta 2.02 0.00 -1.53; Ta -2.02 0.00 1.53; Ta -1.01 -1.75 -1.53; Ta -1.01 1.75 -1.53; N 0.00 0.00 -2.59; N 0.00 0.00 2.59; N -2.58 -1.49 0.00; N -2.58 1.49 0.00; N 2.58 1.49 0.00; N 2.58 -1.49 0.00; N 0.00 2.98 0.00; N 0.00 -2.98 0.00"}}]}, "at the N vacancy": {"site": "N has 2 kinds of site, and its lowest vacancy found is on the Wyckoff site 2d with or without the guest.", "lone vacancy's formation energy, eV": {"r²SCAN": 3.34, "r²SCAN+rVV10": 3.51, "PBEsol": 3.45, "RPBE": 2.59}, "solution energy, with the making of the vacancy, eV": {"from Ar gas": {"static": {"r²SCAN": 13.92, "r²SCAN+rVV10": 13.97, "PBEsol": 13.77, "RPBE": 13.54}, "with zero-point energies": {"r²SCAN": 13.98, "r²SCAN+rVV10": 14.02, "PBEsol": 13.82, "RPBE": 13.59}}}, "binding energy, eV": {"static": {"r²SCAN": 1.23, "r²SCAN+rVV10": 1.2, "PBEsol": 1.22, "RPBE": 1.15}, "with zero-point energies": {"r²SCAN": 1.23, "r²SCAN+rVV10": 1.2, "PBEsol": 1.21, "RPBE": 1.15}}, "agreement": "r²SCAN, r²SCAN+rVV10, PBEsol and RPBE put the static binding energy from 1.15 to 1.23 eV, a spread of 7% of r²SCAN's value.", "log₁₀ of the vacancies per host atom that would trap half of the guests": {"100 °C": {"r²SCAN": -17.3, "r²SCAN+rVV10": -16.9, "PBEsol": -17.1, "RPBE": -16.2}, "400 °C": {"r²SCAN": -9.9, "r²SCAN+rVV10": -9.7, "PBEsol": -9.8, "RPBE": -9.3}, "800 °C": {"r²SCAN": -6.5, "r²SCAN+rVV10": -6.3, "PBEsol": -6.4, "RPBE": -6.1}}, "in r²SCAN": {"form": "The guest lies 0.98 Å from the nearest site, which is one of N. Sites with no atom of their own within 0.7 Å: N (1.0 Å from the guest), Ta (1.6 Å from the guest), Ta (1.6 Å from the guest). An atom of Ta (2.3 Å from the guest) lies off the sites, or shares one. An atom of Ta (2.3 Å from the guest) lies off the sites, or shares one.", "guest's nearest atoms' distances, Å": {"Ta": [2.33, 2.33, 2.52, 2.52], "N": [2.8, 2.8]}, "guest's Bader charge, e": -0.44, "guest's Bader volume, Å³": 14.1, "quanta of the guest's vibrations, meV": [24, 26, 52], "relaxation volume, Å³": 17.4, "strain energy of the fixed cell, eV": 0.2, "atoms around the guest (x y z from it, Å)": "Ta -1.34 -0.94 1.65; Ta 0.15 1.63 -1.65; Ta -0.11 -2.18 -1.26; Ta 1.83 1.19 1.26; N 0.87 2.66 0.08; N -1.87 -2.09 -0.08; Ta 1.83 -2.05 1.29; Ta 2.69 -0.55 -1.29; Ta -0.91 2.63 1.31; Ta -2.73 -0.52 -1.31; N -1.79 1.00 2.47; N -1.76 1.05 -2.47"}}, "at the Ta vacancy": {"lone vacancy's formation energy, eV": {"r²SCAN": 2.47, "r²SCAN+rVV10": 2.65, "PBEsol": 2.73, "RPBE": 2.2}, "solution energy, with the making of the vacancy, eV": {"from Ar gas": {"static": {"r²SCAN": 7.9, "r²SCAN+rVV10": 7.82, "PBEsol": 7.78, "RPBE": 8.07}, "with zero-point energies": {"r²SCAN": 7.95, "r²SCAN+rVV10": 7.87, "PBEsol": 7.83, "RPBE": 8.12}}}, "binding energy, eV": {"static": {"r²SCAN": 6.38, "r²SCAN+rVV10": 6.48, "PBEsol": 6.49, "RPBE": 6.24}, "with zero-point energies": {"r²SCAN": 6.38, "r²SCAN+rVV10": 6.49, "PBEsol": 6.49, "RPBE": 6.24}}, "agreement": "r²SCAN, r²SCAN+rVV10, PBEsol and RPBE put the static binding energy from 6.24 to 6.49 eV, a spread of 4% of r²SCAN's value.", "log₁₀ of the vacancies per host atom that would trap half of the guests": {"100 °C": {"r²SCAN": -86.4, "r²SCAN+rVV10": -87.9, "PBEsol": -87.9, "RPBE": -84.5}, "400 °C": {"r²SCAN": -48.0, "r²SCAN+rVV10": -48.8, "PBEsol": -48.8, "RPBE": -47.0}, "800 °C": {"r²SCAN": -30.2, "r²SCAN+rVV10": -30.7, "PBEsol": -30.7, "RPBE": -29.6}}, "in r²SCAN": {"form": "The guest lies 0.74 Å from the nearest site, which is one of Ta. Site with no atom of its own within 0.7 Å: Ta (0.7 Å from the guest).", "guest's nearest atoms' distances, Å": {"N": [2.46, 2.54, 2.54, 3.06], "Ta": [2.6, 2.79, 2.79, 2.8, 2.8]}, "guest's Bader charge, e": -0.22, "guest's Bader volume, Å³": 14.8, "quanta of the guest's vibrations, meV": [28, 28, 36], "relaxation volume, Å³": 5.6, "strain energy of the fixed cell, eV": 0.02, "atoms around the guest (x y z from it, Å)": "N -1.18 2.04 0.73; N 1.64 0.41 -1.89; N -1.18 -1.22 -1.89; Ta 0.77 -1.34 2.09; Ta -0.29 -2.70 -0.63; Ta 2.48 -1.10 -0.63; Ta 0.62 1.99 1.86; Ta -2.04 0.46 1.86; N 1.50 -2.61 0.56; Ta -2.91 -1.18 -0.63; Ta 2.48 1.93 -0.63; Ta 0.66 -1.14 -3.02; N 1.53 0.41 3.11; N -1.12 -1.12 3.11; Ta -0.23 3.45 -0.54; Ta -2.87 1.93 -0.54"}}}, "notes_on_the_results": {"doubts": ["This crystal has empty places, and in the lowest interstitial at least one of its atoms has left its own site, which may take a high barrier. By the quicker settings, the guest in the undisturbed crystal lies about 0.1 eV higher, and would have a higher solution energy, a stronger binding to vacancies and perhaps a lower barrier, by up to that much."]}, "run_times": ["a perfect crystal, relaxed in r²SCAN in VASP, 3 runs (1 to 9 atoms): 60 to 1,404 s each on 32 vCPUs (AMD EPYC, Intel Xeon).", "a perfect crystal, relaxed in PBEsol in VASP, 2 runs (1 to 9 atoms): 65 to 1,198 s each on 32 vCPUs (Intel Xeon).", "a perfect crystal, relaxed in RPBE in VASP, 2 runs (1 to 9 atoms): 53 to 1,016 s each on 32 vCPUs (AMD EPYC, Intel Xeon).", "a perfect crystal, relaxed in r²SCAN+rVV10 in VASP, 2 runs (1 to 9 atoms): 73 to 1,318 s each on 32 vCPUs (AMD EPYC).", "a reference gas, relaxed in r²SCAN in VASP, with its vibrations, 2 runs (1 to 2 atoms): 55 to 351 s each on 16 vCPUs (AMD EPYC).", "a reference gas, relaxed in PBEsol in VASP, with its vibrations, 2 runs (1 to 2 atoms): 25 to 131 s each on 16 vCPUs (AMD EPYC, Intel Xeon).", "a reference gas, relaxed in RPBE in VASP, with its vibrations, 2 runs (1 to 2 atoms): 31 to 185 s each on 16 vCPUs (AMD EPYC).", "a reference gas, relaxed in r²SCAN+rVV10 in VASP, with its vibrations, 2 runs (1 to 2 atoms): 80 to 1,448 s each on 16 vCPUs (AMD EPYC, Intel Xeon).", "single points in r²SCAN and r²SCAN+rVV10 in VASP, with Bader charges by critic2, and r²SCAN's levels on the fine mesh, 10 runs (107 to 109 atoms): 2,813 to 8,047 s each on 32 vCPUs (AMD EPYC).", "a PBEsol single point in VASP, on the coarse mesh, 10 runs (107 to 109 atoms): 555 to 1,016 s each on 16 vCPUs (AMD EPYC, Intel Xeon).", "a RPBE single point in VASP, on the coarse mesh, 10 runs (107 to 109 atoms): 709 to 1,156 s each on 16 vCPUs (AMD EPYC, Intel Xeon).", "a search for forms and paths with the learned potential PET-OMat-S 1.0, which only proposes structures (109 atoms): 925 s on 8 vCPUs (AMD EPYC).", "a search for forms and paths with the learned potential PET-MAD-S 1.6, which only proposes structures (109 atoms): 776 s on 8 vCPUs (Intel Xeon).", "the choice of the next runs, with any further paths from the learned potential PET-OMat-S 1.0, 4 runs: 2 to 46 s each on 4 vCPUs (AMD EPYC, Intel Xeon).", "a r²SCAN single point in VASP, to screen a proposed structure, 48 runs (107 to 109 atoms): 488 to 1,957 s each on 16 vCPUs (AMD EPYC, Intel Xeon).", "a r²SCAN relaxation in VASP, with the guest's force constants, 7 runs (108 to 109 atoms): 1,629 to 8,195 s each on 32 vCPUs (AMD EPYC, Intel Xeon).", "a r²SCAN search for a saddle in VASP, with the guest's force constants and a descent to its ends, 4 runs (109 atoms): 1,577 to 9,504 s each on 32 vCPUs (AMD EPYC, Intel Xeon).", "PBEsol single points in VASP, with and without spin, 4 runs (108 to 109 atoms): 1,152 to 1,794 s each on 16 vCPUs (AMD EPYC, Intel Xeon).", "a search for single sites' forms with the learned potential PET-MAD-S 1.6, which only proposes structures, 2 runs (107 atoms): 471 to 826 s each on 4 vCPUs (AMD EPYC).", "a search for single sites' forms with the learned potential PET-OMat-S 1.0, which only proposes structures, 2 runs (107 atoms): 535 to 599 s each on 4 vCPUs (AMD EPYC).", "a r²SCAN relaxation in VASP, 3 runs (107 atoms): 911 to 1,041 s each on 32 vCPUs (AMD EPYC).", "a search for the guest's forms at a vacancy with the learned potential PET-OMat-S 1.0, which only proposes structures, 4 runs (108 atoms): 191 to 258 s each on 8 vCPUs (AMD EPYC, Intel Xeon).", "a search for the guest's forms at a vacancy with the learned potential PET-MAD-S 1.6, which only proposes structures, 2 runs (108 atoms): 231 to 346 s each on 8 vCPUs (AMD EPYC)."]}